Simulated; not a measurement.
{"series": "Cl in conducting borides, oxides and phosphides, between the sites", "what_changes": "the host", "about": "These values are gathered from the members' own records, and the series may have further members that aren't given here. A pair of members is compared in the methods that have both. The methods disagree on it if two put it in opposite orders, each by more than any stated margin, and it's otherwise too close to tell if one is within that margin. Signs are counted likewise. A percentage is null where the mean size is within the margin. Agreement between methods doesn't show that they're right.", "quantities": [{"quantity": "the static solution energy from the guest's element, in eV", "methods_and_checks": ["The guest's element is taken as Cl₂ gas. Calculated in VASP, in an ideal crystal, at r²SCAN's structures, which began from learned potentials' searches. The other methods are single points. We found no sound measurement for this sort of guest and host, so these values are unchecked."], "members": [{"member": "TiB₂", "r²SCAN": 12.04, "r²SCAN+rVV10": 11.88, "PBEsol": 11.47, "RPBE": 11.83}, {"member": "ZrB₂", "r²SCAN": 11.02, "r²SCAN+rVV10": 10.89, "PBEsol": 10.75, "RPBE": 11.09}, {"member": "NbB₂", "note": "Its own record lists a doubt.", "r²SCAN": 11.28, "r²SCAN+rVV10": 11.13, "PBEsol": 11.04, "RPBE": 11.26}, {"member": "MoP", "r²SCAN": 6.42, "r²SCAN+rVV10": 6.29, "PBEsol": 6.25, "RPBE": 6.62}, {"member": "RuO₂", "note": "In its lowest form the guest has taken a host atom's site, and pushed that atom out. Its own record lists a doubt.", "r²SCAN": 5.16, "r²SCAN+rVV10": 5.01, "PBEsol": 4.97, "RPBE": 5.3}, {"member": "HfB₂", "r²SCAN": 12.32, "r²SCAN+rVV10": 12.2, "PBEsol": 11.87, "RPBE": 12.14}, {"member": "TaB₂", "note": "Its own record lists a doubt.", "r²SCAN": 11.2, "r²SCAN+rVV10": 11.04, "PBEsol": 10.96, "RPBE": 11.06}, {"member": "IrO₂", "note": "In its lowest form the guest has taken a host atom's site, and pushed that atom out.", "r²SCAN": 6.14, "r²SCAN+rVV10": 5.99, "PBEsol": 6.02, "RPBE": 6.2}], "agreement": {"margin": 0.03, "all methods": {"on_each_member's_sign": {"agree": 8, "disagree": 0}, "on_each_pair's_order": {"agree": 27, "disagree": 0, "too_close_to_tell": 1}}, "r²SCAN+rVV10 against r²SCAN": {"on_each_member's_sign": {"agree": 8, "disagree": 0}, "on_each_pair's_order": {"agree": 28, "disagree": 0}, "mean_difference": -0.144, "mean_absolute_difference_as_percent_of_the_mean_size": 1.5, "mean_absolute_difference_in_changes_between_members_as_percent_of_their_mean_size": 0.5}, "PBEsol against r²SCAN": {"on_each_member's_sign": {"agree": 8, "disagree": 0}, "on_each_pair's_order": {"agree": 28, "disagree": 0}, "mean_difference": -0.281, "mean_absolute_difference_as_percent_of_the_mean_size": 3.0, "mean_absolute_difference_in_changes_between_members_as_percent_of_their_mean_size": 5.1}, "RPBE against r²SCAN": {"on_each_member's_sign": {"agree": 8, "disagree": 0}, "on_each_pair's_order": {"agree": 27, "disagree": 0, "too_close_to_tell": 1}, "mean_difference": -0.01, "mean_absolute_difference_as_percent_of_the_mean_size": 1.3, "mean_absolute_difference_in_changes_between_members_as_percent_of_their_mean_size": 5.5}}}, {"quantity": "the static migration barrier in the easiest direction, in eV", "methods_and_checks": ["Calculated in VASP, in an ideal crystal, at r²SCAN's structures, which began from learned potentials' searches. The other methods are single points. We found no sound measurement for this sort of guest and host, so these values are unchecked."], "members": [{"member": "TiB₂", "note": "With vacancies in equilibrium, r²SCAN has at most about 10^-24 of the guests as interstitials at 400 °C. Its own record lists a doubt.", "r²SCAN": 1.15, "r²SCAN+rVV10": 1.15, "PBEsol": 1.08, "RPBE": 1.11}, {"member": "ZrB₂", "note": "With vacancies in equilibrium, r²SCAN has at most about 10^-24 of the guests as interstitials at 400 °C.", "r²SCAN": 1.15, "r²SCAN+rVV10": 1.14, "PBEsol": 1.02, "RPBE": 1.06}, {"member": "NbB₂", "note": "With vacancies in equilibrium, r²SCAN has at most about 10^-29 of the guests as interstitials at 400 °C. Its own record lists a doubt.", "r²SCAN": 0.76, "r²SCAN+rVV10": 0.77, "PBEsol": 0.75, "RPBE": 0.72}, {"member": "MoP", "note": "With vacancies in equilibrium, r²SCAN has at most about 10^-26 of the guests as interstitials at 400 °C. Its own record lists a doubt.", "r²SCAN": 2.64, "r²SCAN+rVV10": 2.73, "PBEsol": 2.55, "RPBE": 2.46}, {"member": "RuO₂", "note": "In its lowest form the guest has taken a host atom's site, and pushed that atom out. With vacancies in equilibrium, r²SCAN has at most about 10^-18 of the guests as interstitials at 400 °C. Its own record lists a doubt.", "r²SCAN": 0.99, "r²SCAN+rVV10": 0.87, "PBEsol": 0.61, "RPBE": 1.03}, {"member": "HfB₂", "note": "With vacancies in equilibrium, r²SCAN has at most about 10^-25 of the guests as interstitials at 400 °C.", "r²SCAN": 1.1, "r²SCAN+rVV10": 1.08, "PBEsol": 0.99, "RPBE": 1.05}, {"member": "TaB₂", "note": "With vacancies in equilibrium, r²SCAN has at most about 10^-33 of the guests as interstitials at 400 °C. Its own record lists a doubt.", "r²SCAN": 0.91, "r²SCAN+rVV10": 0.92, "PBEsol": 0.86, "RPBE": 0.84}, {"member": "IrO₂", "note": "In its lowest form the guest has taken a host atom's site, and pushed that atom out. With vacancies in equilibrium, r²SCAN has at most about 10^-22 of the guests as interstitials at 400 °C. Its own record lists a doubt.", "r²SCAN+rVV10": 0.5, "PBEsol": 0.13, "RPBE": 0.72}]}, {"quantity": "log₁₀ of a lone interstitial's diffusivity in m²/s, in the fastest direction at 400 °C, by transition-state theory with the guest's own vibrations", "methods_and_checks": ["Calculated in VASP, in an ideal crystal, at r²SCAN's structures, which began from learned potentials' searches. The other methods are single points. We found no sound measurement for this sort of guest and host, so these values are unchecked."], "members": [{"member": "TiB₂", "note": "With vacancies in equilibrium, r²SCAN has at most about 10^-24 of the guests as interstitials at 400 °C. Its own record lists a doubt.", "r²SCAN": -15.0, "r²SCAN+rVV10": -15.0, "PBEsol": -14.5, "RPBE": -14.7}, {"member": "ZrB₂", "note": "With vacancies in equilibrium, r²SCAN has at most about 10^-24 of the guests as interstitials at 400 °C.", "r²SCAN": -14.8, "r²SCAN+rVV10": -14.7, "PBEsol": -13.7, "RPBE": -14.0}, {"member": "NbB₂", "note": "With vacancies in equilibrium, r²SCAN has at most about 10^-29 of the guests as interstitials at 400 °C. Its own record lists a doubt.", "r²SCAN": -12.1, "PBEsol": -12.5, "RPBE": -12.0}, {"member": "MoP", "note": "With vacancies in equilibrium, r²SCAN has at most about 10^-26 of the guests as interstitials at 400 °C. Its own record lists a doubt.", "r²SCAN": -25.5, "r²SCAN+rVV10": -25.9, "PBEsol": -24.5, "RPBE": -23.8}, {"member": "RuO₂", "note": "In its lowest form the guest has taken a host atom's site, and pushed that atom out. With vacancies in equilibrium, r²SCAN has at most about 10^-18 of the guests as interstitials at 400 °C. Its own record lists a doubt.", "r²SCAN": -14.4, "r²SCAN+rVV10": -13.4, "PBEsol": -11.5, "RPBE": -14.7}, {"member": "HfB₂", "note": "With vacancies in equilibrium, r²SCAN has at most about 10^-25 of the guests as interstitials at 400 °C.", "r²SCAN": -14.3, "r²SCAN+rVV10": -14.1, "PBEsol": -13.5, "RPBE": -13.9}, {"member": "TaB₂", "note": "With vacancies in equilibrium, r²SCAN has at most about 10^-33 of the guests as interstitials at 400 °C. Its own record lists a doubt.", "r²SCAN": -13.7, "r²SCAN+rVV10": -13.7, "PBEsol": -13.3, "RPBE": -13.2}, {"member": "IrO₂", "note": "In its lowest form the guest has taken a host atom's site, and pushed that atom out. With vacancies in equilibrium, r²SCAN has at most about 10^-22 of the guests as interstitials at 400 °C. Its own record lists a doubt.", "r²SCAN+rVV10": -11.1, "PBEsol": -8.5, "RPBE": -12.8}]}]}